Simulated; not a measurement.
{"series": "Ordered monolayers: R = ethyl; bare Ru(0001); 4.54 molecules per nm²", "what_changes": "the head", "about": "These values are gathered from the members' own records, and the series may have further members that aren't given here. A pair of members is compared in the methods that have both. The methods disagree on it if two put it in opposite orders, each by more than any stated margin, and it's otherwise too close to tell if one is within that margin. Signs are counted likewise. A percentage is null where the mean size is within the margin. Agreement between methods doesn't show that they're right.", "quantities": [{"quantity": "the energy of the equation, per molecule, in eV", "methods_and_checks": ["Plane-wave PAW DFT in VASP 6.6.1, at 0 K with no vibrations. rev-vdW-DF2 relaxed the structures, and r²SCAN+rVV10, optB88-vdW and BEEF-vdW are single points on those. These calculations missed our marks against measured monolayers, as their changes of work function are off by 69 to 87%, mostly too negative, and their energies are unchecked. A second, harder search of 55 random layers found a packing over 0.1 eV lower for 3 of them, by up to 0.3 eV (16%). It moved their changes of work function, which depend strongly on the packing, by about 0.14 eV (12%) on average, and by up to 1.6 eV."], "members": [{"member": "R–COOH → RCOO* + ½ H₂", "rev-vdW-DF2": -1.55, "r²SCAN+rVV10": -1.72, "optB88-vdW": -1.68, "BEEF-vdW": -1.15}, {"member": "R–PO(OH)₂ → RPO₃H* + ½ H₂", "rev-vdW-DF2": -2.21, "r²SCAN+rVV10": -2.54, "optB88-vdW": -2.34, "BEEF-vdW": -1.55}, {"member": "R–SH → RS* + ½ H₂", "rev-vdW-DF2": -2.29, "r²SCAN+rVV10": -2.48, "optB88-vdW": -2.22, "BEEF-vdW": -1.82}], "agreement": {"margin": 0.1, "all methods": {"on_each_member's_sign": {"agree": 3, "disagree": 0}, "on_each_pair's_order": {"agree": 2, "disagree": 1}}, "r²SCAN+rVV10 against rev-vdW-DF2": {"on_each_member's_sign": {"agree": 3, "disagree": 0}, "on_each_pair's_order": {"agree": 2, "disagree": 0, "too_close_to_tell": 1}, "mean_difference": -0.23, "mean_absolute_difference_as_percent_of_the_mean_size": 11.4, "mean_absolute_difference_in_changes_between_members_as_percent_of_their_mean_size": 21.6}, "optB88-vdW against rev-vdW-DF2": {"on_each_member's_sign": {"agree": 3, "disagree": 0}, "on_each_pair's_order": {"agree": 2, "disagree": 0, "too_close_to_tell": 1}, "mean_difference": -0.0633, "mean_absolute_difference_as_percent_of_the_mean_size": 5.5, "mean_absolute_difference_in_changes_between_members_as_percent_of_their_mean_size": 27.0}, "BEEF-vdW against rev-vdW-DF2": {"on_each_member's_sign": {"agree": 3, "disagree": 0}, "on_each_pair's_order": {"agree": 2, "disagree": 0, "too_close_to_tell": 1}, "mean_difference": 0.51, "mean_absolute_difference_as_percent_of_the_mean_size": 25.3, "mean_absolute_difference_in_changes_between_members_as_percent_of_their_mean_size": 35.1}}}, {"quantity": "the change of work function, in eV", "methods_and_checks": ["Plane-wave PAW DFT in VASP 6.6.1, at 0 K with no vibrations. rev-vdW-DF2 relaxed the structures, and r²SCAN+rVV10, optB88-vdW and BEEF-vdW are single points on those. These calculations missed our marks against measured monolayers, as their changes of work function are off by 69 to 87%, mostly too negative, and their energies are unchecked. A second, harder search of 55 random layers found a packing over 0.1 eV lower for 3 of them, by up to 0.3 eV (16%). It moved their changes of work function, which depend strongly on the packing, by about 0.14 eV (12%) on average, and by up to 1.6 eV."], "members": [{"member": "R–COOH → RCOO* + ½ H₂", "rev-vdW-DF2": -1.66, "r²SCAN+rVV10": -1.65, "optB88-vdW": -1.61, "BEEF-vdW": -1.47}, {"member": "R–PO(OH)₂ → RPO₃H* + ½ H₂", "rev-vdW-DF2": -2.75, "r²SCAN+rVV10": -2.71, "optB88-vdW": -2.7, "BEEF-vdW": -2.51}, {"member": "R–SH → RS* + ½ H₂", "rev-vdW-DF2": -2.38, "r²SCAN+rVV10": -2.4, "optB88-vdW": -2.33, "BEEF-vdW": -2.15}], "agreement": {"margin": 0.3, "all methods": {"on_each_member's_sign": {"agree": 3, "disagree": 0}, "on_each_pair's_order": {"agree": 3, "disagree": 0}}, "r²SCAN+rVV10 against rev-vdW-DF2": {"on_each_member's_sign": {"agree": 3, "disagree": 0}, "on_each_pair's_order": {"agree": 3, "disagree": 0}, "mean_difference": 0.01, "mean_absolute_difference_as_percent_of_the_mean_size": 1.0, "mean_absolute_difference_in_changes_between_members_as_percent_of_their_mean_size": 5.5}, "optB88-vdW against rev-vdW-DF2": {"on_each_member's_sign": {"agree": 3, "disagree": 0}, "on_each_pair's_order": {"agree": 3, "disagree": 0}, "mean_difference": 0.05, "mean_absolute_difference_as_percent_of_the_mean_size": 2.2, "mean_absolute_difference_in_changes_between_members_as_percent_of_their_mean_size": 0.0}, "BEEF-vdW against rev-vdW-DF2": {"on_each_member's_sign": {"agree": 3, "disagree": 0}, "on_each_pair's_order": {"agree": 3, "disagree": 0}, "mean_difference": 0.22, "mean_absolute_difference_as_percent_of_the_mean_size": 9.7, "mean_absolute_difference_in_changes_between_members_as_percent_of_their_mean_size": 4.6}}}]}